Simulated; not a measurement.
{"reaction": "CrO2Cl2 + SiCl3 → CrO2Cl + SiCl4", "what": "Abstraction in the gas: SiCl3 takes Cl from Cr.", "about": "One reaction of two uncharged molecules in the gas. The first is a precursor for atomic layer or chemical vapour deposition, a fragment of one or the product of its earlier exchanges, and the other a co-reactant, etchant, by-product or radical that it may meet. Such reactions run where doses overlap, and are only analogues of those on a surface. The reaction was listed by rule, so the same pair may react faster in another way, and its molecules may never have been made. Each is taken as a monomer, though some, such as BH3 and many of Al's, dimerise. Formulas show which atoms are joined, and no multiple bonds.", "method": {"program": "PySCF 2.15.1, in Gaussian basis sets with density fitting. Elements beyond Kr have scalar-relativistic core potentials, and lighter ones no relativity.", "search": "The learned potential OrbMol-v2 searched each molecule's shapes, conformers and spins. It sought the path from random guesses with the bonds half made, and by drawing the free molecules together, and followed each saddle down on both sides. Isomers of one complex are taken to interconvert freely.", "structures": "The lowest few forms of each molecule and the lowest path's saddles were relaxed in ωB97X-D3(BJ), in def2-TZVP with def2-SVP on C and H. So were that path's intermediates, and the reactants' complex and the deepest one where the potential binds them by over 34 kJ/mol, in one whole spin. That functional also gave the harmonic vibrations (by finite differences), the dipoles, the Mayer bond orders and the Hirshfeld charges, whose free atoms are spherical, spin-restricted Hartree–Fock ones.", "energies": "Single points on those structures in def2-TZVPD, with no counterpoise correction. ωB97M-V is the main method, and each molecule has the spin that is lowest in it. Open shells are unrestricted, and so is a singlet saddle, pair's complex or molecule with a partly filled d shell, where ωB97X-D3(BJ) finds that lower. Those states were tested for stability only in that functional, from which the others start. The d⁰ molecules of Cr, Ru and Os were tested too, unless a doubt says otherwise, but are taken as open shells only where all four functionals prefer that by 8 kJ/mol or more, since exact exchange favours it. Other singlet molecules are restricted and untested. r²SCAN has no exact exchange, and usually puts barriers too low. Spin–orbit coupling is left out, but for the levels of free O, OH and halogen atoms, which are from separate first-order PBE0 runs in our DFT code.", "CCSD(T)": "On restricted Hartree–Fock orbitals with a frozen core, in def2-TZVPP, plus MP2's change on going to def2-QZVPP. It isn't extrapolated to a complete basis. Transition metals' outer s and p shells, and the d shells of Ga to Br and In to I, are correlated in these valence bases with no counterpoise correction, which overbinds their saddles and complexes (by up to 26 kJ/mol, or 39%, in a few tests in MP2).", "thermal_terms": "Ideal gases at 1 bar, of rigid rotors with unscaled harmonic vibrations, each in one conformer. The entropy of modes under about 100 cm⁻¹ is damped by Grimme's formula. All the methods share these terms.", "rates": "Transition-state theory from the free reactants over each saddle, with Eckart's tunnelling. That is in series with their meeting, as hard spheres 5 Å across, and with the products' parting, by detailed balance with such a meeting (or for a single product, with its falling apart at kT/h). They're forward rates, in the limit of high pressure, with any complex in a steady state. An error of 10 kJ/mol changes one eightfold at 300 °C. The shared entropies' error can be tenfold too, and isn't in the spread."}, "known_errors": ["Against measurements on small molecules, ωB97M-V missed three of our five marks. Its reaction enthalpies are off by 7 kJ/mol on average (8%) in 27 cases with no transition metal, which passed, and by 20 (24%) in 14 with one, which missed. Its 16 rates of abstraction are off threefold on average, which passed. Its 12 other rates are off twentyfold, and their changes between like cases by 106%, which missed. The worst are its only two of transition metals: Ti(NMe2)4 with NH3 is ten million times too slow, for no known reason, and Fe(CO)4 with H2, which changes spin, 20,000 times too fast. Its 20 activation energies are off by 7 kJ/mol (42%), which missed. In that order CCSD(T), which lacks that Ti case, is off by 6%, 16%, elevenfold, eightfold and 21%. Four more cases have no calculated rate. Nearly all the rates are of silanes and germanes, and none is of Mo, W, Ru, Rh or Ir, nor of an exchange between centres, a silylation, an addition to an oxo or a transfer of O.", "In 47 random cases with a rate, most of them small, a separate search from other random starts gave one over ten times higher in 1 (2%), by 300,000 times, and over ten times lower in 2.", "DFT refines only the potential's lowest saddle for a stage, unless that fails. "], "molecules": {"CrO2Cl2": {"spin": "singlet", "reacting_bonds": ["Cr–Cl 2.11 Å, order 1.05"], "charges_e": ["Cr +0.70"], "dipole_D": 0.34, "symmetry_number": 2}, "SiCl3": {"spin": "doublet", "dipole_D": 0.59, "symmetry_number": 3}, "CrO2Cl": {"spin": "doublet", "charges_e": ["Cr +0.77"], "dipole_D": 0.92, "symmetry_number": 1}, "SiCl4": {"spin": "singlet", "reacting_bonds": ["Si–Cl 2.02 Å, order 1.25"], "charges_e": ["Si +0.34"], "dipole_D": 0.01, "symmetry_number": 12}}, "reaction_enthalpy_at_298_K_kJ_mol": {"ωB97M-V": -202.9, "PW6B95-D3(BJ)": -176.5, "PBE0-D3(BJ)": -166.9, "r²SCAN-D4": -115.4, "CCSD(T)": -168.5, "range": "87.5 kJ/mol, 53% of their mean size", "signs": "agree"}, "of_which_zero_point_kJ_mol": -1.9, "reaction_entropy_at_298_K_J_mol_K": 1.6, "ωB97M-V_reaction_free_energy_at_1_bar_kJ_mol": {"100 °C": -203.2, "200 °C": -202.8, "300 °C": -202.4, "400 °C": -201.9}, "paths": [{"whole_spin": "doublet", "tries": 80, "path": "The lowest found. A lower one may exist.", "stages": [{"no_saddle_in_DFT": "On the potential the free reactants can fall together into the products' complex with no barrier. ωB97X-D3(BJ) single points at 19 places on that approach, from +9 to -251 kJ/mol over those molecules in their lowest spins, rise by 4 kJ/mol, so there may be a barrier of up to about that, but a search from their top found no saddle of this reaction."}], "lowest_complexes_found": [{"what": "the products' complex", "enthalpy_over_the_free_reactants_at_298_K_kJ_mol": {"ωB97M-V": -254.0, "PW6B95-D3(BJ)": -227.1, "PBE0-D3(BJ)": -217.3, "r²SCAN-D4": -164.5, "range": "89.5 kJ/mol, 41% of their mean size", "signs": "agree"}, "entropy_at_298_K_J_mol_K": -155.2, "parting": ["Cr–Cl 2.38 Å, order 0.46"], "forming": ["Si–Cl 2.10 Å, order 0.96"], "charge_on_the_first_reactants_atoms_e": -0.28, "spin_on_them": 0.99}, {"what": "the reactants' complex", "enthalpy_over_the_free_reactants_at_298_K_kJ_mol": {"ωB97M-V": -7.7, "PW6B95-D3(BJ)": -11.6, "PBE0-D3(BJ)": -9.5, "r²SCAN-D4": -7.8, "range": "3.9 kJ/mol, 43% of their mean size", "signs": "agree"}, "entropy_at_298_K_J_mol_K": -141.9, "parting": ["Cr–Cl 2.10 Å, order 1.05"], "forming": ["Si–Cl 4.55 Å, order 0.00"], "charge_on_the_first_reactants_atoms_e": -0.04, "spin_on_them": 0.01}]}], "rates": {"no_saddle": "The methods enter only by the reaction's free energy, so their agreement says nothing of the rate's error.", "°C": [100, 200, 300, 400], "log10_rate_constant_cm3_per_molecule_and_s": {"hard spheres": [-9.6, -9.5, -9.5, -9.5]}, "ωB97M-V_log10_chance_per_collision": [0.0, 0.0, 0.0, 0.0], "ωB97M-V_limited_at_300_°C_by": "the reactants' meeting, so this is only a ceiling, and the need to line up can make the real rate far lower"}, "doubts": ["Some of these results are doubtful; see the notes after them."], "notes_on_the_results": {"doubts": ["CCSD(T) is unsure for CrO2Cl, whose T1 diagnostic is 0.045.", "A stage of the doublet path has no saddle in DFT, and its rate takes that stage to be no bottleneck."]}, "run_times": ["search over shapes, conformers and spins, with the learned potential OrbMol-v2, 4 runs (4 to 5 atoms): 10 to 19 s each on 4 vCPUs (AMD EPYC, Intel Xeon).", "ωB97X-D3(BJ) relaxations and vibrations, and single points in four functionals, in PySCF, 3 runs (5 atoms): 105 to 1,545 s each on 8 vCPUs (AMD EPYC, Intel Xeon).", "ωB97X-D3(BJ) relaxations and vibrations, and single points in four functionals, in PySCF (4 atoms): 217 s on 4 vCPUs (AMD EPYC).", "ωB97X-D3(BJ) relaxations and vibrations, and single points in four functionals, in PySCF (4 atoms): 428 s on 16 vCPUs (AMD EPYC).", "search for a reaction's path, with the learned potential OrbMol-v2 (9 atoms): 109 s on 16 vCPUs (AMD EPYC).", "ωB97X-D3(BJ) single points along a path, and a saddle search from its top, in PySCF (9 atoms): 7,394 s on 16 vCPUs (AMD EPYC).", "ωB97X-D3(BJ) relaxation of a complex, its vibrations, and single points in four functionals, in PySCF, 2 runs (9 atoms): 1,860 to 2,731 s each on 16 vCPUs (AMD EPYC).", "CCSD(T) in a triple-zeta basis, and MP2 in that and a quadruple-zeta one, in PySCF, 4 runs (4 to 5 atoms): 164 to 903 s each on 8 vCPUs (AMD EPYC)."]}